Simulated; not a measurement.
{"property": "ideal tensile strength", "host": "AlAs", "host_structure": "zinc-blende", "load": "tension along [1 1 1]", "hydrostatic_pressure_GPa": 4, "series": ["The ideal strength of zinc-blende AlAs in tension along [1 1 1], by pressure"], "definition": "The crystal is stretched along [1 1 1], which is z, with its atoms and the other five stresses relaxed. The x axis is along [1 -1 0]. The pressure, which is negative in tension, is applied first and kept. Strains are from that state, and stresses are beyond it. The ideal strength is the first peak of the true stress against the engineering strain, along a path that keeps the cell's periodicity and the symmetry that the load leaves. It is an upper bound for a crystal with no defects, and real ones usually fail far below it.", "method": "r²SCAN, PBEsol and RPBE each relaxed the crystal and followed its own path, in VASP 6.6.1 (a patched build), in a cell of 2 atoms with 5,832 k-points and Gaussian smearing of 0.1 eV. All values are from plane waves to 600 eV and the PAW datasets Al and As_d. Stresses were corrected for the basis's Pulay stress. An optimiser of ours relaxed whatever the load's symmetry leaves free, until what was left should change the stress by about 1% or 0.02 GPa, though a point, even the peak, can be some 6% high where the crystal is about to give way. The highest point was then nudged, within that symmetry, and relaxed again more tightly. A fall of under 2% or 0.03 GPa isn't counted as a peak. The peak is the highest calculated point, so its strain can be off by half a step, and its stress can be about 2% low. HSE06 is a single point at r²SCAN's peak, on 125 k-points. Its stress is the slope of its energy along that path, with r²SCAN's change to the finer mesh added, so it only estimates its own peak. The runs had no spin, and at the highest stress a start from parallel moments found no lower state. r²SCAN's path was tested near its highest stress, and further back if it was unstable there. The test took the phonons by finite displacements (Phonopy), at the 16 wavevectors of a supercell of 32 atoms with 54 k-points, and long waves in every direction from the elastic constants under that stress. It misses instabilities at other wavevectors, and any that has healed by that strain. Wavevectors are in the conventional cell's reciprocal vectors. Gaps are those on the k-mesh. There is no spin–orbit coupling, zero-point motion or temperature.", "known_errors": "Values of this sort haven't been checked against measurements. In a sample of cases, a finer k-mesh with less smearing moved most peaks by under 1%, but several metals' by up to 7%. Where a curve pauses, the mesh can also decide whether that pause counts as the first peak, and so change the value severalfold. Single points in a second code, our DFT code, on the same structures gave most peak stresses within 2%, and all over 1 GPa within 6%. Where PBEsol's peak was estimated in the same way as HSE06's, as a test, it missed that functional's own by 1% at the median, but by over 10% in a few cases.", "peak_stress_GPa": {"r2SCAN": 19.9, "PBEsol": 19.3, "RPBE": 16.8, "HSE06": 19.9}, "agreement": "The methods span 3.1 GPa, or 16% of their mean size.", "strain_at_the_peak_percent": {"r2SCAN": 20.0, "PBEsol": 20.0, "RPBE": 20.0}, "how_the_path_ends": {"r2SCAN, PBEsol and RPBE": "The stress passes through a smooth peak."}, "earlier_instability": "In r²SCAN no tested phonon or long wave is clearly unstable at a strain of 17.5%, where the stress is 98% of its highest.", "unstrained_crystal": {"space_group": "F-43m (216)", "conventional_cell_to_which_the_indices_refer": {"r2SCAN": {"a_ang": 5.586}, "PBEsol": {"a_ang": 5.582}, "RPBE": {"a_ang": 5.662}}, "structure_r2SCAN": {"cell_ang": [[-1.975, -1.14, 3.225], [1.975, -1.14, 3.225], [0.0, 2.28, 3.225]], "atoms_ang": ["Al 0.000 0.000 0.000", "As 0.000 0.000 2.419"]}}, "path_r2SCAN": {"columns": ["strain_percent", "stress_GPa", "enthalpy_meV_per_atom", "volume_change_percent", "strain_along_x_percent", "strain_along_y_percent", "the_Al–As_bond_that_stretches_most_ang", "gap_eV"], "rows": ["0.0 | 0.0 | 0.0 | 0.0 | 0.0 | 0.0 | 2.419 | 1.73", "1.0 | 1.49 | 1.0 | 0.6 | -0.2 | -0.2 | 2.43 | 1.7", "2.5 | 3.72 | 6.3 | 1.4 | -0.6 | -0.6 | 2.449 | 1.63", "5.0 | 7.32 | 24.9 | 2.8 | -1.0 | -1.0 | 2.485 | 1.49", "7.5 | 10.7 | 54.9 | 4.4 | -1.5 | -1.5 | 2.527 | 1.34", "10.0 | 13.8 | 95.4 | 6.0 | -1.8 | -1.8 | 2.575 | 1.19", "12.5 | 16.4 | 144.8 | 7.8 | -2.1 | -2.1 | 2.631 | 1.03", "15.0 | 18.4 | 201.4 | 9.7 | -2.3 | -2.3 | 2.697 | 0.66", "17.5 | 19.6 | 263.0 | 11.8 | -2.4 | -2.4 | 2.773 | 0.37", "20.0 | 19.9 | 327.1 | 14.1 | -2.5 | -2.5 | 2.862 | 0.19", "22.5 | 19.4 | 390.7 | 16.5 | -2.5 | -2.5 | 2.963 | 0.13"]}, "tests_of_stability_r2SCAN": {"columns": ["strain_percent", "lowest_phonon", "stiffness_of_the_softest_long_wave_GPa"], "rows": ["17.5 | 2.42 THz at q = (0, 0.5, -0.5) | 16.8"]}, "path_PBEsol_strain_percent_and_stress_GPa": "0.0 0.02; 1.0 1.34; 2.5 3.34; 5.0 6.61; 7.5 9.8; 10.0 12.7; 12.5 15.2; 15.0 17.2; 17.5 18.6; 20.0 19.3; 22.5 19.2; 25.0 18.4", "path_RPBE_strain_percent_and_stress_GPa": "0.0 -0.01; 1.0 1.31; 2.5 3.25; 5.0 6.4; 7.5 9.32; 10.0 11.9; 12.5 14.1; 15.0 15.7; 17.5 16.6; 20.0 16.8; 22.5 16.2", "at_the_highest_stress_r2SCAN": {"space_group": "R3m (160)", "stresses_xx_yy_zz_yz_xz_xy_GPa_tension_positive": [0.01, 0.01, 19.9, 0.0, 0.0, 0.0], "bonds_in_the_cell_with_their_lengths_unstrained_and_here_ang": ["1 Al–As: 2.42 to 2.86", "3 Al–As: 2.42 to 2.44"], "structure": {"cell_ang": [[-1.926, -1.112, 3.87], [1.926, -1.112, 3.87], [0.0, 2.223, 3.87]], "atoms_ang": ["Al 0.000 0.000 0.020", "As 0.000 0.000 2.882"]}}, "gaps_there_on_HSE06's_mesh_eV": {"HSE06": 0.46, "r2SCAN": 0.18}, "run_times": ["r²SCAN relaxation of the crystal, in VASP, 2 runs (2 atoms): 137 to 198 s each on 16 vCPUs (AMD EPYC).", "r²SCAN relaxations along the path, in VASP (2 atoms): 1,149 s on 16 vCPUs (AMD EPYC).", "r²SCAN single point at the peak, and a trial of moments, in VASP (2 atoms): 331 s on 16 vCPUs (AMD EPYC).", "HSE06 single point at the peak, in VASP (2 atoms): 169 s on 32 vCPUs (AMD EPYC).", "r²SCAN single point at the peak, in VASP (2 atoms): 16 s on 16 vCPUs (AMD EPYC).", "r²SCAN phonons and stiffness of the unstrained crystal, in VASP (32 atoms): 2,181 s on 32 vCPUs (AMD EPYC).", "r²SCAN phonons and stiffness of the strained crystal, in VASP (32 atoms): 4,568 s on 32 vCPUs (AMD EPYC).", "PBEsol relaxation of the crystal, in VASP (2 atoms): 40 s on 16 vCPUs (AMD EPYC).", "PBEsol relaxations along the path, in VASP (2 atoms): 337 s on 16 vCPUs (AMD EPYC).", "RPBE relaxation of the crystal, in VASP (2 atoms): 26 s on 16 vCPUs (AMD EPYC).", "RPBE relaxations along the path, in VASP (2 atoms): 409 s on 16 vCPUs (Intel Xeon)."]}